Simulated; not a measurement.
{"property": "segregation of a dopant, solute or vacancy to a planar fault", "host": "SiC", "host_structure": "zinc-blende", "fault": "intrinsic stacking fault on (1 1 1)", "guest": "interstitial Na, at a charge of +1", "series": ["Interstitials at the intrinsic stacking fault on (1 1 1) in zinc-blende SiC"], "definition": "A segregation energy is that of the cell with the guest at a site, less that with it at the reference, 11.6 Å from the fault's middle. A negative one means that the fault binds the guest. The cell has a uniform background of opposite charge, and no free carriers. The record is for this charge alone, which needn't be the stable one. The fault is polar: in r²SCAN an electron's potential energy steps by +0.244 eV across it, as the height rises towards the cation face. So a positive guest lies 0.244 eV higher anywhere below the fault, until free carriers screen the step. Its energies are shifted to count from the crystal on the other side, with the repeated cell's own field taken out. Every method takes r²SCAN's step, so they agree more than they otherwise would. ", "method": "r²SCAN in VASP 6.6.1, with plane waves and PAW, in a fixed periodic cell of 264 sites, in which the faults lie 28 Å apart and the guest 10.7 Å from its images. The learned potential PET-MAD, which knows no charge, relaxed 37 starts, in the empty spheres and bonds near the fault and far from it. r²SCAN relaxed every atom from 20 starts, among them the potential's lowest forms, shaken and without symmetry. It took the PAW files C, Si and Na_pv, and our own optimiser moved the atoms. Any Bader charges are critic2's, on VASP's grid, and any moments are within the PAW spheres. The plane waves had a cutoff of 500 eV, with Gaussian smearing of 0.01 eV, and energies are taken to zero width. The k-mesh was 2×2×1, shifted off Γ. Each final structure was run with and without spin, unless it had closed shells and a gap of over 0.4 eV, and the lower state kept. HSE06 and PBEsol repeated the main sites as single points on r²SCAN's structures, at 500 and 500 eV. The structures were scaled by 1.001 for PBEsol, which brings the pure host to that functional's own volume. HSE06 began from r²SCAN's spin, at the one k-point (¼, ¼, ¼) and with a coarser grid for the orbitals, and its energies add r²SCAN's change from those to its own mesh and grid. There is no spin–orbit coupling, and no vibration or temperature. Neighbours are listed out to 2.30 Å, or to 1.22 times the nearest one's distance if that is more. The clean fault's and the perfect crystal's values are from smaller cells, with their own meshes and cutoffs. VASP's warning BRMIX is harmless where it comes from starting a charged cell with neutral atoms' densities.", "known_errors": "No segregation energy has been checked against a measurement. Wider or longer cells moved ten guests' energies by 0.003 eV (3%) on average, and at most by 0.019. A search with about three times the starts, and harder shakes, changed one of 32 cases drawn at random by over 0.01 eV: an interstitial H, by 0.08. None of those guests had a lone pair. Any checks and tests that are quoted were made in another program, our DFT code, on like cells. On 33 cases in semiconductors, the two programs' segregation energies differed on average by 0.005 eV (2%) in r²SCAN and 0.004 (2%) in HSE06, and at most by 0.04 of 1.5 eV.", "segregation_energy_on_the_lowest_site_found_in_the_fault's_own_layers_eV": {"r2SCAN": -1.33, "HSE06": -1.318, "PBEsol": -1.249}, "agreement": "The methods agree on the sign. They span 0.081, or 6% of their mean size.", "sites": [{"height_ang": 1.23, "segregation_energy_eV": {"r2SCAN": -1.33, "HSE06": -1.318, "PBEsol": -1.249}, "r2SCAN": {"neighbours_ang": "3 C at 2.089, 3 Si at 2.188, 3 C at 2.363, 3 Si at 2.477", "bader_charge_e": 0.7, "gap_on_a_mesh_that_misses_the_band_edges_eV": 2.19}}, {"height_ang": -1.28, "segregation_energy_eV": {"r2SCAN": -1.217}, "r2SCAN": {"neighbours_ang": "3 C at 2.087, 3 Si at 2.189, 3 C at 2.370, 3 Si at 2.476", "bader_charge_e": 0.7, "gap_on_a_mesh_that_misses_the_band_edges_eV": 2.1}}, {"height_ang": -3.47, "segregation_energy_eV": {"r2SCAN": 0.227}, "r2SCAN": {"neighbours_ang": "4 C at 1.988, 3 Si at 2.321, 3 Si at 2.327", "bader_charge_e": 0.7, "gap_on_a_mesh_that_misses_the_band_edges_eV": 2.0}}, {"height_ang": 3.47, "segregation_energy_eV": {"r2SCAN": 0.405}, "r2SCAN": {"neighbours_ang": "1 Si at 2.106, 3 Si at 2.111, 3 C at 2.209, 3 C at 2.217", "bader_charge_e": 0.7, "gap_on_a_mesh_that_misses_the_band_edges_eV": 2.18}}, {"height_ang": 4.08, "segregation_energy_eV": {"r2SCAN": 0.006}, "r2SCAN": {"neighbours_ang": "4 C at 1.987, 3 Si at 2.320, 3 Si at 2.326", "bader_charge_e": 0.7, "gap_on_a_mesh_that_misses_the_band_edges_eV": 2.17}}, {"height_ang": -4.09, "segregation_energy_eV": {"r2SCAN": 0.629}, "r2SCAN": {"neighbours_ang": "4 Si at 2.111, 3 C at 2.210, 3 C at 2.218", "bader_charge_e": 0.7, "gap_on_a_mesh_that_misses_the_band_edges_eV": 1.96}}, {"height_ang": 11.01, "segregation_energy_eV": {"r2SCAN": 0.398}, "r2SCAN": {"neighbours_ang": "4 Si at 2.110, 5 C at 2.215, 1 C at 2.218", "bader_charge_e": 0.7, "gap_on_a_mesh_that_misses_the_band_edges_eV": 1.92}}, {"height_ang": 11.62, "role": "the reference", "stands_at_eV": 0.0, "r2SCAN": {"neighbours_ang": "4 C at 1.988, 3 Si at 2.320, 3 Si at 2.326", "bader_charge_e": 0.7, "gap_on_a_mesh_that_misses_the_band_edges_eV": 1.92}}, {"height_ang": 13.52, "segregation_energy_eV": {"r2SCAN": 0.4}, "r2SCAN": {"neighbours_ang": "4 Si at 2.110, 3 C at 2.212, 3 C at 2.218", "bader_charge_e": 0.7, "gap_on_a_mesh_that_misses_the_band_edges_eV": 1.86}}, {"height_ang": -13.53, "segregation_energy_eV": {"r2SCAN": 0.246}, "r2SCAN": {"neighbours_ang": "4 C at 1.987, 3 Si at 2.320, 3 Si at 2.326", "bader_charge_e": 0.7, "gap_on_a_mesh_that_misses_the_band_edges_eV": 1.86}}], "clean_fault_r2SCAN": {"energy_mJ_per_m2": 17.3, "expansion_along_the_normal_ang": 0.017, "volume_for_each_site_ang3": 10.32}, "perfect_crystal_r2SCAN": {"space_group": "F-43m (216)", "unstrained_cell_to_which_the_indices_refer": {"a_ang": 4.354, "b_ang": 4.354, "c_ang": 4.354, "alpha": 90.0, "beta": 90.0, "gamma": 90.0}, "bulk_modulus_at_fixed_shape_and_sites_GPa": 228, "unstrained_gap_on_its_own_denser_mesh_eV": 1.73}, "structures_r2SCAN": {"about": "The atoms are those nearest the guest, in Å from it, with z along the fault's normal.", "cell_ang": [[9.236, -5.333, 0.0], [0.0, 10.665, 0.0], [0.0, 0.0, 27.668]], "at_a_height_of_1.23_ang": ["Na 0.000 0.000 0.000", "C -1.595 -0.921 0.986", "C 1.595 -0.921 0.987", "C 0.000 1.842 0.987", "Si -1.685 -0.973 -1.003", "Si 1.684 -0.973 -1.003", "Si -0.001 1.945 -1.003", "C 1.541 0.890 -1.554", "C 0.000 -1.781 -1.554", "C -1.543 0.890 -1.554", "Si 1.597 0.922 1.655", "Si 0.000 -1.844 1.654", "Si -1.597 0.922 1.654"], "at_the_reference": ["Na 0.000 0.000 0.000", "C 0.000 0.000 -1.987", "C -1.619 -0.935 0.675", "C 0.000 1.870 0.675", "C 1.619 -0.935 0.675", "Si -1.640 -0.947 -1.340", "Si 0.000 1.894 -1.340", "Si 1.640 -0.947 -1.340", "Si -1.636 0.945 1.357", "Si 0.000 -1.889 1.357", "Si 1.637 0.945 1.357"]}, "run_times": ["r²SCAN relaxation of the perfect crystal, in VASP (2 atoms): 102 s on 16 vCPUs (AMD EPYC).", "r²SCAN relaxation of a fault, with single points of it and of the perfect crystal, in VASP, 2 runs (22 to 40 atoms): 481 to 1,114 s each on 32 vCPUs (AMD EPYC).", "a search of a guest's sites and forms on the learned potential PET-MAD (264 atoms): 588 s on 16 vCPUs (AMD EPYC).", "r²SCAN runs of the wide cell without a guest, in VASP, 2 runs (264 atoms): 724 to 3,918 s each on 32 vCPUs (AMD EPYC, Intel Xeon).", "r²SCAN relaxation and single point of a guest at one site, in VASP, 20 runs (265 atoms): 3,197 to 8,100 s each on 32 vCPUs (AMD EPYC, Intel Xeon).", "HSE06 single points on r²SCAN's structures, in VASP, 2 runs (265 atoms): 1,934 to 2,467 s each on 32 vCPUs (AMD EPYC).", "PBEsol search for the perfect crystal's volume, in VASP (2 atoms): 15 s on 16 vCPUs (AMD EPYC).", "PBEsol single points on r²SCAN's structures, in VASP, 2 runs (265 atoms): 335 to 372 s each on 32 vCPUs (AMD EPYC)."]}